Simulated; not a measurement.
{"series": "Adsorption of the methylchlorosilanes on GaN(0001), with NH₂ on three in four of the top Ga atoms and NH₃ on the rest", "what_changes": "the number of Cl", "about": "These values are gathered from the members' own records, and the series may have further members that aren't given here. A pair of members is compared in the methods that have both. The methods disagree on it if two put it in opposite orders, each by more than any stated margin, and it's otherwise too close to tell if one is within that margin. Signs are counted likewise. A percentage is null where the mean size is within the margin. Agreement between methods doesn't show that they're right.", "quantities": [{"quantity": "adsorption energy, in eV", "methods_and_checks": ["Plane-wave PAW DFT, with one adsorbate in a periodic slab's cell. A learned potential proposed the poses, r²SCAN+rVV10 relaxed the best, and the other functionals took its lowest structure, which they relaxed again on metals and left as it was elsewhere, so another form may be lower in them. Each value is for the lowest structure found in which the adsorbate stays whole, counted from the clean slab and the free adsorbate, and is negative for binding. A member that reacted in every start, or in effect in its lowest structure, is missing. Reactions weren't searched for and no barrier was calculated, so a member with no remark on a lower product may be only metastable too. Members can also differ in their cell, as each one's coverage shows, and unlike surfaces in their slab's thickness and in how fully they're ended."], "members": [{"member": "SiMe4", "note": "1.0 per nm²; no bond to the surface; its class is unchecked against measurements", "r²SCAN+rVV10": -0.35, "rev-vdW-DF2": -0.31, "RPBE-D3": -0.37, "HSE06-D3": -0.4, "ωB97M-V": -0.38}, {"member": "SiMe3Cl", "note": "1.0 per nm²; no bond to the surface; its class is unchecked against measurements", "r²SCAN+rVV10": -0.44, "rev-vdW-DF2": -0.38, "RPBE-D3": -0.42, "HSE06-D3": -0.48, "ωB97M-V": -0.47}, {"member": "SiCl4", "note": "1.0 per nm²; no bond to the surface; the search also met a lower product of a reaction, at -1.59 eV in r²SCAN+rVV10; its class is unchecked against measurements", "r²SCAN+rVV10": -0.41, "rev-vdW-DF2": -0.34, "RPBE-D3": -0.37, "HSE06-D3": -0.47, "ωB97M-V": -0.45}], "agreement": {"margin": 0.05, "all methods": {"on_each_member's_sign": {"agree": 3, "disagree": 0}, "on_each_pair's_order": {"agree": 0, "disagree": 0, "too_close_to_tell": 3}}, "rev-vdW-DF2 against r²SCAN+rVV10": {"on_each_member's_sign": {"agree": 3, "disagree": 0}, "on_each_pair's_order": {"agree": 1, "disagree": 0, "too_close_to_tell": 2}, "mean_difference": 0.0567, "mean_absolute_difference_as_percent_of_the_mean_size": 14.2, "mean_absolute_difference_in_changes_between_members_as_percent_of_their_mean_size": 33.3}, "RPBE-D3 against r²SCAN+rVV10": {"on_each_member's_sign": {"agree": 3, "disagree": 0}, "on_each_pair's_order": {"agree": 0, "disagree": 0, "too_close_to_tell": 3}, "mean_difference": 0.0133, "mean_absolute_difference_as_percent_of_the_mean_size": 6.7, "mean_absolute_difference_in_changes_between_members_as_percent_of_their_mean_size": 66.7}, "HSE06-D3 against r²SCAN+rVV10": {"on_each_member's_sign": {"agree": 3, "disagree": 0}, "on_each_pair's_order": {"agree": 2, "disagree": 0, "too_close_to_tell": 1}, "mean_difference": -0.05, "mean_absolute_difference_as_percent_of_the_mean_size": 12.5, "mean_absolute_difference_in_changes_between_members_as_percent_of_their_mean_size": 22.2}, "ωB97M-V against r²SCAN+rVV10": {"on_each_member's_sign": {"agree": 3, "disagree": 0}, "on_each_pair's_order": {"agree": 2, "disagree": 0, "too_close_to_tell": 1}, "mean_difference": -0.0333, "mean_absolute_difference_as_percent_of_the_mean_size": 8.3, "mean_absolute_difference_in_changes_between_members_as_percent_of_their_mean_size": 11.1}}}]}